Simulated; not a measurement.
{"formula": "Ti4Ag3", "space_group": "I4/mmm", "property": "orbital make-up of the electronic states", "method": {"name": "r²SCAN, with Löwdin's projections of the states", "program": "our DFT code", "known_error": "In our tests on 61 crystals, our DFT code and VASP agreed within 0.05 eV on a centre and 1 point on a share nine times in ten, but another choice of orbitals often changes a share by 10 to 60% of itself, and typically moves a centre by 0.1 eV, or by 0.3 for an early metal's d and 0.7 for a metal's p."}, "notes": ["Our DFT code projects the states on free atoms' orbitals, made orthogonal by Löwdin's method, and our own script averages over energy, so counts and shares are approximate.", "A shell's centre is the mean energy of the middle 80% of its filled states, over all its element's atoms, and its marks are the means around their 10% and 90% points. Its count includes its share of the bonds, so a formally empty shell has one too.", "Energies are from the Fermi level, and states are counted down to −12 eV, or −17 for Ti 3d. A shell may have gaps between its marks, so its centre is a mean and needn't be a level. Weight in a distant band can pull a mark far out, and the centre too.", "Densities of states are of both spins, and are converged to about 5%, except beside narrow peaks and in dips. Those at the Fermi level are averaged over about 0.1 eV, so beside a steep edge they take in its tail.", "The rest of the states lies in shells that aren't named, such as most elements' outer s, or in no orbital, as between the atoms. Most metals' empty p shells aren't projected on, so their neighbours' counts and shares take in part of that weight."], "structure": {"cell": {"a": 2.905, "c": 28.381}, "sites": [["Ti", "4e", 0, 0, 0.1399], ["Ti", "4e", 0, 0, 0.4265], ["Ag", "2a", 0, 0, 0], ["Ag", "4e", 0, 0, 0.2866]], "relaxed_in": "r²SCAN", "starting_structure": "a guess, made by putting other elements into another crystal's structure, and relaxing or resizing it with learned potentials"}, "values": {"filled_shells": {"Ti 3d": {"electrons_per_atom": 2.9, "centre_eV": -1.36, "lower_mark_eV": -3.4, "upper_mark_eV": -0.5}, "Ag 4d": {"electrons_per_atom": 9.8, "centre_eV": -5.19, "lower_mark_eV": -6.2, "upper_mark_eV": -3.9}}, "states_at_the_fermi_level_per_eV_per_atom": 0.51, "mean_states_per_eV_per_atom_in_ranges_from_the_fermi_level": {"−1.5 to 0 eV": 0.91, "−0.3 to 0 eV": 0.46, "0 to 0.3 eV": 0.65, "0 to 1.5 eV": 1.26}, "shares_at_the_fermi_level_percent": {"Ti 3d": 69, "Ag 4d": 3, "the rest": 28}, "states_at_the_fermi_level_per_eV_per_atom_of_its_element": {"Ti 3d": 0.62, "Ag 4d": 0.034}}, "ground_state": {"method": "r²SCAN", "program": "our DFT code", "energy_above_hull_meV_per_atom": 1, "magnetic_order": "none"}, "notes_on_the_results": {"notes": ["Within 1.5 eV of the Fermi level the density of states, per eV and atom and averaged over about 0.1 eV, is highest (2.08) at +1.15 eV. Within 1.5 eV of the Fermi level it is lowest (0.30) at −0.35 eV."]}, "run_times": {"this_property": ["Our DFT code, r²SCAN single point with density of states (7 atoms, 12×12×12 k-mesh, 23×23×23 k-mesh for the density of states): 36 s on 16 vCPUs (AMD EPYC)."]}}